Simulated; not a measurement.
{"series": "Adsorption of CH4 on hydroxylated HfO₂", "what_changes": "its form and face", "about": "These values are gathered from the members' own records, and the series may have further members that aren't given here. A pair of members is compared in the methods that have both. The methods disagree on it if two put it in opposite orders, each by more than any stated margin, and it's otherwise too close to tell if one is within that margin. Signs are counted likewise. A percentage is null where the mean size is within the margin. Agreement between methods doesn't show that they're right.", "quantities": [{"quantity": "adsorption energy, in eV", "methods_and_checks": ["Plane-wave PAW DFT, with one adsorbate in a periodic slab's cell. A learned potential proposed the poses, r²SCAN+rVV10 relaxed the best, and the other functionals took its lowest structure, which they relaxed again on metals and left as it was elsewhere, so another form may be lower in them. Each value is for the lowest structure found in which the adsorbate stays whole, counted from the clean slab and the free adsorbate, and is negative for binding. A member that reacted in every start, or in effect in its lowest structure, is missing. Reactions weren't searched for and no barrier was calculated, so a member with no remark on a lower product may be only metastable too. Members can also differ in their cell, as each one's coverage shows, and unlike surfaces in their slab's thickness and in how fully they're ended."], "members": [{"member": "hydroxylated monoclinic HfO₂(-111), with 2.3 terminal OH and 2.3 bridging OH per nm²", "note": "0.8 per nm²; C partly bonded to the surface's Hf at 3.14 Å; its class is unchecked against measurements", "r²SCAN+rVV10": -0.3, "rev-vdW-DF2": -0.21, "RPBE-D3": -0.25, "HSE06-D3": -0.31, "ωB97M-V": -0.31}, {"member": "hydroxylated monoclinic HfO₂(001), with 7.6 bridging OH per nm²", "note": "0.9 per nm²; no bond to the surface; its class is unchecked against measurements", "r²SCAN+rVV10": -0.24, "rev-vdW-DF2": -0.18, "RPBE-D3": -0.24, "HSE06-D3": -0.26, "ωB97M-V": -0.24}, {"member": "amorphous HfO₂ with 6.7 OH per nm²", "note": "0.8 per nm²; no bond to the surface, reaching below the outermost atoms; its class is unchecked against measurements", "r²SCAN+rVV10": -0.29, "rev-vdW-DF2": -0.24, "RPBE-D3": -0.33, "HSE06-D3": -0.34, "ωB97M-V": -0.32}], "agreement": {"margin": 0.05, "all methods": {"on_each_member's_sign": {"agree": 3, "disagree": 0}, "on_each_pair's_order": {"agree": 0, "disagree": 0, "too_close_to_tell": 3}}, "rev-vdW-DF2 against r²SCAN+rVV10": {"on_each_member's_sign": {"agree": 3, "disagree": 0}, "on_each_pair's_order": {"agree": 0, "disagree": 0, "too_close_to_tell": 3}, "mean_difference": 0.0667, "mean_absolute_difference_as_percent_of_the_mean_size": 24.1, "mean_absolute_difference_in_changes_between_members_as_percent_of_their_mean_size": null}, "RPBE-D3 against r²SCAN+rVV10": {"on_each_member's_sign": {"agree": 3, "disagree": 0}, "on_each_pair's_order": {"agree": 0, "disagree": 0, "too_close_to_tell": 3}, "mean_difference": 0.00333, "mean_absolute_difference_as_percent_of_the_mean_size": 10.8, "mean_absolute_difference_in_changes_between_members_as_percent_of_their_mean_size": null}, "HSE06-D3 against r²SCAN+rVV10": {"on_each_member's_sign": {"agree": 3, "disagree": 0}, "on_each_pair's_order": {"agree": 0, "disagree": 0, "too_close_to_tell": 3}, "mean_difference": -0.0267, "mean_absolute_difference_as_percent_of_the_mean_size": 9.6, "mean_absolute_difference_in_changes_between_members_as_percent_of_their_mean_size": null}, "ωB97M-V against r²SCAN+rVV10": {"on_each_member's_sign": {"agree": 3, "disagree": 0}, "on_each_pair's_order": {"agree": 1, "disagree": 0, "too_close_to_tell": 2}, "mean_difference": -0.0133, "mean_absolute_difference_as_percent_of_the_mean_size": 4.8, "mean_absolute_difference_in_changes_between_members_as_percent_of_their_mean_size": null}}}]}